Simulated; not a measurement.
{"formula": "MgP2", "space_group": "Cmce", "property": "Seebeck coefficient against doping and temperature", "of": {"carriers": "electrons"}, "method": {"name": "Boltzmann equation at a constant relaxation time, on r²SCAN's bands with spin–orbit coupling", "program": "The DFT code and BoltzTraP2 26.3.1", "known_error": "In our tests on 18 doped crystals with gaps under 1 eV in r²SCAN, it missed 76 measured coefficients by 24 μV/K in the median, and nine in ten by under 100. Our checks add no k-points between the lines that a note describes, so a value can occasionally be off by several times what they show, above all where many bands cross near an edge, as in a supercell."}, "notes": ["Each mass is that of one parabolic band with as many electrons and the same conductivity or Seebeck coefficient.", "The values without an axis are for grains of all orientations side by side.", "While one sign of carrier conducts, the coefficient depends on how the relaxation time changes with energy, and not on its length. The second set of values has scattering in proportion to the density of states, which in doped crystals missed measurements by more, nearly always falling short, and sometimes had the wrong sign.", "Doping only moves the Fermi level in the static crystal's bands, which is crude at 10²¹ per cm³. Phonon drag and polarons are left out, and whether the crystal can be so doped or so heated isn't calculated."], "caution": "Some of these results are doubtful; see the notes after them.", "values": {"net_doping_per_cm3": [1e+18, 1e+19, 1e+20, 1e+21], "seebeck_coefficient_microvolt_per_K": {"300 K": [-294, -123, -52, null], "600 K": [-398, -214, -115, null], "900 K": [-489, -306, -178, null]}, "seebeck_coefficient_with_scattering_by_density_of_states_microvolt_per_K": {"300 K": [-242, -78, 16, null], "600 K": [-328, -142, -3, null], "900 K": [-386, -195, -37, null]}, "seebeck_coefficient_by_axis_microvolt_per_K": {"a": {"300 K": [-295, -124, -59, null], "600 K": [-403, -220, -127, null], "900 K": [-501, -318, -190, null]}, "b": {"300 K": [-296, -126, -57, null], "600 K": [-404, -220, -122, null], "900 K": [-496, -314, -183, null]}, "c": {"300 K": [-289, -117, -33, null], "600 K": [-383, -196, -84, null], "900 K": [-461, -276, -149, null]}}, "conductivity_over_relaxation_time_1e18_per_ohm_m_s": {"300 K": [0.13, 1.2, 8.4, null], "600 K": [0.11, 1.1, 8.0, null], "900 K": [0.094, 0.9, 7.3, null]}, "conductivity_over_relaxation_time_by_axis_1e18_per_ohm_m_s": {"a": {"300 K": [0.11, 1.0, 7.8, null], "600 K": [0.097, 0.94, 7.6, null], "900 K": [0.086, 0.83, 7.1, null]}, "b": {"300 K": [0.16, 1.5, 12, null], "600 K": [0.14, 1.4, 11, null], "900 K": [0.13, 1.2, 10, null]}, "c": {"300 K": [0.11, 1.0, 5.6, null], "600 K": [0.092, 0.85, 5.1, null], "900 K": [0.07, 0.66, 4.5, null]}}, "undoped_seebeck_coefficient_microvolt_per_K": {"600 K": -423, "900 K": -295}, "undoped_seebeck_coefficient_with_scattering_by_density_of_states_microvolt_per_K": {"600 K": -798, "900 K": -535}, "undoped_seebeck_coefficient_by_axis_microvolt_per_K": {"a": {"600 K": -389, "900 K": -277}, "b": {"600 K": -381, "900 K": -283}, "c": {"600 K": -537, "900 K": -339}}, "undoped_conductivity_over_relaxation_time_1e18_per_ohm_m_s": {"600 K": 0.00024, "900 K": 0.011}, "undoped_conductivity_over_relaxation_time_by_axis_1e18_per_ohm_m_s": {"a": {"600 K": 0.00022, "900 K": 0.01}, "b": {"600 K": 0.00032, "900 K": 0.015}, "c": {"600 K": 0.00019, "900 K": 0.0078}}, "undoped_carriers_of_each_sign_per_cm3": {"600 K": 1600000000000000.0, "900 K": 8.7e+16}, "fermi_level_above_the_conduction_band_bottom_eV": {"300 K": [-0.02, 0.07, 0.28, null], "600 K": [-0.1, 0.03, 0.25, null], "900 K": [-0.22, -0.04, 0.2, null]}, "conductivity_mass_in_electron_masses": {"300 K": [0.22, 0.24, 0.34, null], "600 K": [0.25, 0.27, 0.35, null], "900 K": [0.3, 0.31, 0.39, null]}, "seebeck_mass_in_electron_masses": {"300 K": [0.21, 0.22, 0.38, null], "600 K": [0.24, 0.25, 0.46, null], "900 K": [0.33, 0.36, 0.57, null]}, "highest_power_factor_over_relaxation_time_1e10_W_per_m_K2_s": {"300 K": 6.6, "600 K": 26, "900 K": 55}, "doping_at_that_power_factor_per_cm3": {"300 K": 3e+20, "600 K": 7e+20, "900 K": 9e+20}, "seebeck_coefficient_at_that_power_factor_microvolt_per_K": {"300 K": -54, "600 K": -80, "900 K": -111}, "with_a_coefficient_of_at_least_100_microvolt_per_K": {"highest_power_factor_over_relaxation_time_1e10_W_per_m_K2_s": {"300 K": 1.8, "600 K": 21}, "doping_at_that_power_factor_per_cm3": {"300 K": 9e+18, "600 K": 3e+20}, "seebeck_coefficient_at_that_power_factor_microvolt_per_K": {"300 K": -132, "600 K": -100}}, "gap_of_these_bands_eV": 0.98}, "structure": {"cell": {"a": 7.445, "b": 8.331, "c": 10.891}, "sites": [["Mg", "4a", 0, 0, 0], ["Mg", "8f", 0, 0.1859, 0.357], ["P", "8f", 0, 0.2212, 0.6141], ["P", "16g", 0.2303, 0.0632, 0.6501]], "relaxed_in": "r²SCAN", "starting_structure": "a guess, made by putting other elements into another crystal's structure, and relaxing or resizing it with learned potentials"}, "ground_state": {"method": "r²SCAN", "program": "dft", "energy_above_hull_meV_per_atom": 66, "magnetic_order": "none"}, "notes_on_the_results": {"notes": ["The bands have a gap of 0.98 eV, against a gap of 0.98 eV without spin–orbit coupling.", "Within 0.3 eV of their bottom, the conduction bands have minima at the zone-boundary point k = (0, 1, 0) (one valley). Here k is in the reciprocal axes of the conventional cell. Valleys with a barrier of under 15 meV between them count as one. Where two bands cross, the interpolation can make the crossing look like a valley.", "The sums count the calculated bands' states within 1.2 eV of the band edges, with BoltzTraP2's limit on the Fermi function's argument (fd._FD_XMAX) set to 60. For the second set, our script finds the mean squared velocity at each energy in bins of 0.005 meV, on up to eight randomly shifted k-meshes.", "BoltzTraP2 interpolated the bands from 363 k-points that symmetry leaves distinct, and misses further points near the edges by about 2 meV. The crystal's lattice planes lie up to 10.9 Å apart, so each k-point near a band edge was put on a line of 12 across the zone, at right angles to those planes. As a check, the sums were repeated with lines of half as many, and with a Fourier series that is smoother from one line to the next, each time with other random shifts. That changes the given tables of Seebeck coefficients and conductivities by 1% or less, with a coefficient's size taken as at least 86 μV/K and at most 500.", "The undoped values hang on the gap, and the coefficient above all on the assumption that electrons and holes have the same relaxation time. At 600 and 900 K they hold only for a perfect crystal, since a real one's defects can outnumber so few carriers. At 300 K so few carriers cross the gap that they aren't given.", "A null Seebeck coefficient at one doping is where the Fermi level would lie over 0.5 eV beyond the gap, which wasn't calculated.", "The highest power factor is sought among the dopings of 10¹⁷ to 10²¹ per cm³ that give the coefficient the carriers' own sign, and leave the Fermi level within 0.5 eV of the gap. At 600 and 900 K it is still rising at one of those limits. At 300 and 600 K its coefficient is under 100 μV/K in size, so the carriers' own conduction of heat would leave a poor thermoelectric.", "The remaining notes are on the crystal's structure and ground state.", "Another structure of this formula, one built by analogy with a form of ZnP₂, in space group P4_32_12, lies 5 meV per atom below the crystal.", "At its size, the gap in r²SCAN is typically 20 to 40% too narrow, by our tests, and can be under half the real one."]}, "run_times": {"this_property": ["r²SCAN+SOC single point with band energies, 4 runs (18 atoms, 72 k-points): from 7 s (bands at 4 k-points) to 29 s (bands at 69 k-points) on 16 vCPUs, summing to 73 s.", "r²SCAN+SOC single point with band energies, 2 runs (18 atoms, 72 k-points): 75 s (bands at 133 k-points) and 2.1 min (bands at 134 k-points) on 16 vCPUs (Intel Xeon).", "BoltzTraP2, band interpolation and Boltzmann transport, 3 runs (18 atoms, 15 bands): from 21 s to 27 s (both of those: 363 irreducible k-points) on 4 vCPUs (AMD EPYC), summing to 74 s.", "BoltzTraP2, band interpolation and search for valleys (18 atoms, 15 bands, 102 irreducible k-points): 6 s on 4 vCPUs (Intel Xeon).", "Together these used 79 vCPU-minutes."]}}